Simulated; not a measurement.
{"property": "how strain changes a point defect's energies", "host": "monoclinic HfO2", "formula": "HfO2", "defect": "Nb on a site of Hf paired with S on a site of O", "symbol": "Nb_Hf–S_O", "method": "Plane-wave PAW DFT, in a supercell of 144 sites with one k-point away from Γ, Gaussian smearing of 0.01 eV and no symmetry, at 0 K and without vibrations, dispersion or spin–orbit coupling. Each charge starts from its own lowest site, structure and spin, which a search of many sites, rebonded shapes and random moves had found in r²SCAN and HSE06, without strain and with an older build. HSE06 relaxed the atoms to 0.005 eV/Å without strain, and to 0.01 at each strain of the series. DD-r²SCAN and r²SCAN each moved the atoms again, without strain. Each method has its own lattice and elastic constants, and its cutoff's middle is 510 eV in HSE06, 570 eV in DD-r²SCAN and 570 eV in r²SCAN. DD-r²SCAN is a dielectric-dependent global hybrid on r²SCAN, whose 22.0% of exact exchange is the inverse of r²SCAN's optical permittivity. Each relaxed cell was searched for lower electronic states, with an open shell's net spin held. A strained one starts from the unstrained structure and magnetic order, so another form may come lower under strain. Dipoles come from the stress less the perfect supercell's, averaged over the defect's own symmetry. Charged formation energies have Kumagai and Oba's correction, with r²SCAN's static permittivity and its slope in the strain. Their dipoles take the band edge's own slope, in place of the program's estimated offset.", "known_error": "Against measurements, and as a share of their mean size, HSE06 missed the volumes of 12 dopants in Si, Ge, GaAs and diamond by 20% on average, the pressure shifts of 16 levels in Si, Ge, GaAs and InP by 19%, and the traceless dipoles of 6 defects in Si and diamond by 26%, with every clear sign right. Most of those levels' shifts are largely the band's own. No other host was checked, and so no oxide or nitride.", "definitions": "Strain and stress are positive in tension. The conventional cell's a lies along x and its b in the plane of x and y, and tensors are listed as xx, yy, zz, yz, xz and xy. The elastic dipole is minus the formation energy's slope in the strain, with the atoms' chemical potentials fixed. The relaxation volume is that energy's slope in the pressure, where 1 Å³ is 6.24 meV/GPa. It's the crystal's change of volume at a fixed number of sites. An atom's listed neighbours are only its nearest, and may leave out bonds that are over about a tenth longer. A charged defect's values depend on where its electrons go, and have the Fermi level tied to the valence band's top unless they name the conduction band. Where a strain splits either edge, dipoles and slopes take its mean, while the series takes the highest valence state and the lowest conduction one. Under biaxial strain the crystal is a film on the named plane with a free face, and under uniaxial stress a bar along the named direction with free sides, both by linear elasticity. The values hold only for the printed form and its copies under the host's symmetry. Any form on an unlike site or along an unlike bond wasn't strained, though it can lie close in energy and have slopes of the other sign.", "notes": ["By the search it can also take the charge -2, +3, +5 and +7, at which it wasn't strained.", "All the methods share a supercell and k-point that needn't have the host's symmetry. Where an unpaired electron has nearly equal orbitals to choose from, that can pick one or turn the dipole."], "host_crystal": {"space_group": "P2_1/c", "a_b_c_Å": {"HSE06": [5.127, 5.174, 5.302], "DD-r²SCAN": [5.102, 5.164, 5.274], "r²SCAN": [5.113, 5.182, 5.295]}, "β_in_HSE06_degrees": 99.6, "volume_per_atom_Å3": {"HSE06": 11.56, "DD-r²SCAN": 11.42, "r²SCAN": 11.53}, "bulk_modulus_GPa": {"HSE06": 209, "DD-r²SCAN": 202, "r²SCAN": 195}, "elastic_constants_in_HSE06_GPa": {"C11": 358, "C12": 180, "C13": 107, "C15": 45, "C22": 421, "C23": 174, "C25": -9, "C33": 305, "C35": 2, "C44": 97, "C46": -11, "C55": 101, "C66": 141}, "band_gap_eV": {"HSE06": 5.72, "DD-r²SCAN": 6.59, "r²SCAN": 4.59}, "gap_under_pressure_meV_per_GPa": {"HSE06": 0.4, "DD-r²SCAN": 7.8, "r²SCAN": 5.4}, "dipole_to_add_per_unit_charge_for_the_conduction_band_in_HSE06_eV": [0.9, 1.7, -2.1, 0.0, -2.7, 0.0]}, "states": [{"charge": 1, "net_spin_μB": 0, "structure_in_HSE06": {"point_group_within_0.1_Å": "1", "in_words": "One Nb has 6 O at 1.92 to 2.25 Å and 1 S at 2.31 Å, and lies 0.28 Å from a site of Hf, which in the perfect crystal has 7 neighbours at a mean 2.15 Å. One S has 1 Nb at 2.31 Å, 2 Hf at 2.41 to 2.56 Å, 3 O at 2.63 to 2.68 Å and 1 Hf at 3.04 Å, and lies 0.73 Å from a site of O, which in the perfect crystal has 3 neighbours at a mean 2.08 Å. The host's other largest moves are O by 0.40 Å.", "nearest_atoms_Å": ["Nb -0.53 -1.03 0.10", "S 0.54 1.01 -0.12", "O 1.20 -1.86 0.28", "O -1.03 -2.32 -1.31", "O -1.48 -2.40 1.25", "O -1.99 0.18 0.99", "O 0.18 -0.44 2.10", "O -1.46 0.13 -1.59", "Hf 2.78 1.87 -0.38", "Hf 0.07 1.39 -2.62", "O 1.53 3.46 0.23", "Hf -0.78 1.30 2.60"]}, "Bader_charges_and_volumes_in_HSE06": "Nb +2.80 e and 9.1 Å³; S -1.06 e and 19.6 Å³; the perfect host's Hf +2.77 e and 9.8 Å³; the perfect host's O -1.39 e and 12.5 Å³", "elastic_dipole_eV": {"HSE06": [2.1, 13.8, -2.9, -3.1, 2.7, 6.9], "DD-r²SCAN": [1.7, 14.1, -4.4, -3.1, 3.1, 7.0], "r²SCAN": [2.5, 14.2, -3.1, -2.9, 3.0, 6.7]}, "relaxation_volume_Å3": {"HSE06": 0.5, "DD-r²SCAN": -1.3, "r²SCAN": -0.3}, "relaxation_volume_with_the_Fermi_level_at_the_conduction_band_Å3": {"HSE06": 0.6, "DD-r²SCAN": -0.1, "r²SCAN": 0.6}, "slopes_of_the_formation_energy": {"meV_per_%_of_biaxial_strain": {"(0 0 1)": {"HSE06": -176, "DD-r²SCAN": -191, "r²SCAN": -187}}, "meV_per_%_of_strain_under_uniaxial_stress": {"[1 0 0]": {"HSE06": 41, "DD-r²SCAN": 53, "r²SCAN": 44}}}}, {"charge": 0, "net_spin_μB": 1, "structure_in_HSE06": {"point_group_within_0.04_Å": "1", "in_words": "One Nb has 6 O at 2.09 to 2.22 Å and 1 S at 2.31 Å, and lies 0.25 Å from a site of Hf, which in the perfect crystal has 7 neighbours at a mean 2.15 Å. One S has 1 Nb at 2.31 Å, 1 Hf at 2.38 Å, 1 Hf at 2.53 Å, 3 O at 2.66 to 2.75 Å and 1 Hf at 3.09 Å, and lies 0.70 Å from a site of O, which in the perfect crystal has 3 neighbours at a mean 2.08 Å. The host's other largest moves are O by 0.38 Å and O by 0.33 Å. The largest moments, in μB, are 0.74 on Nb.", "nearest_atoms_Å": ["Nb -1.08 0.42 0.13", "S 1.06 -0.44 -0.11", "O 0.11 2.02 -0.49", "O -2.07 1.33 -1.49", "O -2.57 1.46 1.18", "O -0.22 0.90 1.99", "O -1.56 -1.13 -1.28", "O -1.98 -1.22 1.33", "Hf 2.18 -2.52 -0.38", "Hf 1.59 -0.10 2.34", "O 3.15 -1.30 1.36", "O 1.45 -1.90 -2.40", "Hf 2.45 -0.18 -2.86"]}, "Bader_charges_and_volumes_in_HSE06": "Nb +2.45 e and 10.2 Å³; S -1.10 e and 19.8 Å³", "elastic_dipole_eV": {"HSE06": [7.7, 15.0, -2.4, 3.2, 1.7, -7.3], "DD-r²SCAN": [8.1, 15.3, -2.8, 3.1, 2.1, -7.4], "r²SCAN": [8.0, 15.1, -1.9, 2.9, 1.7, -6.9]}, "relaxation_volume_Å3": {"HSE06": 2.7, "DD-r²SCAN": 1.7, "r²SCAN": 2.4}, "slopes_of_the_formation_energy": {"meV_per_%_of_biaxial_strain": {"(0 0 1)": {"HSE06": -243, "DD-r²SCAN": -254, "r²SCAN": -244}}, "meV_per_%_of_strain_under_uniaxial_stress": {"[1 0 0]": {"HSE06": -15, "DD-r²SCAN": -10, "r²SCAN": -14}}}}, {"charge": -1, "net_spin_μB": 2, "structure_in_HSE06": {"point_group_within_0.04_Å": "1", "in_words": "One Nb has 6 O at 2.15 to 2.25 Å and 1 S at 2.34 Å, and lies 0.25 Å from a site of Hf, which in the perfect crystal has 7 neighbours at a mean 2.15 Å. One S has 1 Nb at 2.34 Å, 1 Hf at 2.37 Å, 1 Hf at 2.54 Å, 3 O at 2.68 to 2.76 Å and 1 Hf at 3.06 Å, and lies 0.73 Å from a site of O, which in the perfect crystal has 3 neighbours at a mean 2.08 Å. The host's other largest moves are O by 0.40 Å and O by 0.35 Å. The largest moments, in μB, are 1.42 on Nb.", "nearest_atoms_Å": ["Nb -1.09 0.40 0.15", "S 1.08 -0.42 -0.13", "O 0.13 2.06 -0.49", "O -0.20 0.93 2.04", "O -2.63 1.49 1.22", "O -2.11 1.37 -1.53", "O -1.57 -1.21 -1.33", "O -2.00 -1.27 1.34", "Hf 2.17 -2.51 -0.38", "Hf 1.58 -0.10 2.33", "O 3.17 -1.31 1.36", "O 1.46 -1.92 -2.42", "Hf 2.44 -0.19 -2.85"]}, "Bader_charges_and_volumes_in_HSE06": "Nb +2.04 e and 11.8 Å³; S -1.15 e and 20.0 Å³", "elastic_dipole_eV": {"HSE06": [13.1, 16.7, -1.8, 3.5, 1.0, -6.3], "DD-r²SCAN": [14.4, 17.3, -0.7, 3.5, 1.2, -6.3], "r²SCAN": [13.7, 16.5, -0.3, 3.3, 0.8, -6.1]}, "relaxation_volume_Å3": {"HSE06": 4.8, "DD-r²SCAN": 5.0, "r²SCAN": 5.3}, "relaxation_volume_with_the_Fermi_level_at_the_conduction_band_Å3": {"HSE06": 4.8, "DD-r²SCAN": 3.7, "r²SCAN": 4.5}, "slopes_of_the_formation_energy": {"meV_per_%_of_biaxial_strain": {"(0 0 1)": {"HSE06": -311, "DD-r²SCAN": -320, "r²SCAN": -302}}, "meV_per_%_of_strain_under_uniaxial_stress": {"[1 0 0]": {"HSE06": -65, "DD-r²SCAN": -68, "r²SCAN": -68}}}}], "levels": [{"transition": "(+1/0)", "notes": ["These charges' lowest forms are different centres, on unlike sites, along unlike axes or with their parts exchanged. So this level and its shifts hold only if the defect can move from one to the other."], "above_the_valence_band_eV": {"HSE06": 3.64, "DD-r²SCAN": 4.03, "r²SCAN": 3.02}, "growth_of_its_distance_from_the_valence_band_meV_per_GPa": {"HSE06": 13, "DD-r²SCAN": 19, "r²SCAN": 17}, "growth_of_its_distance_from_the_conduction_band_meV_per_GPa": {"HSE06": -13, "DD-r²SCAN": -11, "r²SCAN": -11}}, {"transition": "(0/-1)", "above_the_valence_band_eV": {"HSE06": 4.27, "DD-r²SCAN": 4.67, "r²SCAN": 3.52}, "growth_of_its_distance_from_the_valence_band_meV_per_GPa": {"HSE06": 13, "DD-r²SCAN": 20, "r²SCAN": 18}, "growth_of_its_distance_from_the_conduction_band_meV_per_GPa": {"HSE06": -13, "DD-r²SCAN": -12, "r²SCAN": -13}}], "agreement_of_the_methods": "Each of the defect's volumes and slopes has 3 methods. Of the 14 that aren't close to zero, they differ on the sign of 1 (the volume of the charge +1), and their range is a median 18% of the largest size. They agree on the order of the charges' volumes.", "series_in_HSE06": {"hydrostatic_pressure": {"volume_change_%": [-1.5, 0.0, 1.5], "pressure_GPa": [3.05, 0.0, -3.16], "band_gap_eV": [5.732, 5.718, 5.723], "charge_+1": {"change_in_formation_energy_meV": [-6, 0, -35], "the_same_at_the_conduction_band_meV": [8, 0, -31], "mean_distance_from_Nb_to_its_4_nearest_O_Å": [2.001, 2.005, 2.008], "mean_distance_from_S_to_its_1_nearest_Nb_Å": [2.317, 2.315, 2.31]}, "charge_0": {"change_in_formation_energy_meV": [42, 0, -69], "mean_distance_from_Nb_to_its_6_nearest_O_Å": [2.12, 2.129, 2.138], "mean_distance_from_S_to_its_1_nearest_Nb_Å": [2.311, 2.314, 2.316]}, "charge_-1": {"change_in_formation_energy_meV": [93, 0, -100], "mean_distance_from_Nb_to_its_6_nearest_O_Å": [2.182, 2.193, 2.205], "mean_distance_from_S_to_its_1_nearest_Nb_Å": [2.332, 2.336, 2.339]}, "(+1/0)_between_different_centres_above_the_valence_band_eV": [3.685, 3.637, 3.604], "(0/-1)_above_the_valence_band_eV": [4.323, 4.271, 4.24]}, "biaxial_strain_on_(0 0 1)": {"strain_%": [-2.0, -1.0, 0.0, 1.0, 2.0], "stress_GPa": [-8.91, -4.41, 0.0, 4.24, 8.28], "volume_change_per_unit_strain": 1.08, "band_gap_eV": [5.882, 5.782, 5.718, 5.67, 5.63], "rise_of_the_valence_top_beyond_its_mean_slope_meV": [-37, -8, 0, -7, -28], "charge_+1": {"change_in_formation_energy_meV": [338, 172, 0, -180, -371], "the_same_at_the_conduction_band_meV": [502, 236, 0, -229, -459], "mean_distance_from_Nb_to_its_4_nearest_O_Å": [1.987, 1.996, 2.005, 2.013, 2.021], "mean_distance_from_S_to_its_1_nearest_Nb_Å": [2.268, 2.293, 2.315, 2.338, 2.36]}, "charge_0": {"change_in_formation_energy_meV": [509, 247, 0, -240, -479], "mean_distance_from_Nb_to_its_6_nearest_O_Å": [2.117, 2.123, 2.129, 2.135, 2.14], "mean_distance_from_S_to_its_1_nearest_Nb_Å": [2.285, 2.299, 2.314, 2.329, 2.348]}, "charge_-1": {"change_in_formation_energy_meV": [670, 320, 0, -302, -590], "mean_distance_from_Nb_to_its_6_nearest_O_Å": [2.177, 2.185, 2.193, 2.201, 2.209], "mean_distance_from_S_to_its_1_nearest_Nb_Å": [2.312, 2.324, 2.336, 2.35, 2.365]}, "(+1/0)_between_different_centres_above_the_valence_band_eV": [3.808, 3.712, 3.637, 3.577, 3.529], "(0/-1)_above_the_valence_band_eV": [4.432, 4.344, 4.271, 4.21, 4.161]}, "uniaxial_stress_along_[1 0 0]": {"strain_%": [-1.0, 0.0, 1.0], "stress_GPa": [-2.48, 0.0, 2.59], "volume_change_per_unit_strain": 0.49, "band_gap_eV": [5.737, 5.718, 5.7], "charge_+1": {"change_in_formation_energy_meV": [-45, 0, 35], "the_same_at_the_conduction_band_meV": [-27, 0, 16], "mean_distance_from_Nb_to_its_4_nearest_O_Å": [2.002, 2.005, 2.008], "mean_distance_from_S_to_its_1_nearest_Nb_Å": [2.317, 2.315, 2.313]}, "charge_0": {"change_in_formation_energy_meV": [11, 0, -19], "mean_distance_from_Nb_to_its_6_nearest_O_Å": [2.128, 2.129, 2.13], "mean_distance_from_S_to_its_1_nearest_Nb_Å": [2.309, 2.314, 2.319]}, "charge_-1": {"change_in_formation_energy_meV": [62, 0, -68], "mean_distance_from_Nb_to_its_6_nearest_O_Å": [2.192, 2.193, 2.195], "mean_distance_from_S_to_its_1_nearest_Nb_Å": [2.332, 2.336, 2.341]}, "(+1/0)_between_different_centres_above_the_valence_band_eV": [3.693, 3.637, 3.583], "(0/-1)_above_the_valence_band_eV": [4.323, 4.271, 4.223]}}, "run_times": ["HSE06 relaxation and search for lower states of the perfect supercell, in the DFT code (144 atoms): 42 s on one H200.", "HSE06 relaxation and search for lower states, in the DFT code, 3 runs (144 atoms): 44 to 65 s each on one H100.", "HSE06 relaxations and searches for lower states under strain of the perfect supercell, in the DFT code, 2 runs (144 atoms): 76 to 92 s each on one H200.", "HSE06 relaxations and searches for lower states under strain of the perfect supercell, in the DFT code (144 atoms): 138 s on one H100.", "HSE06 relaxations and searches for lower states under strain, in the DFT code, 3 runs (144 atoms): 303 to 460 s each on one H100.", "DD-r²SCAN relaxation and search for lower states of the perfect supercell, in the DFT code (144 atoms): 56 s on one H200.", "DD-r²SCAN relaxation and search for lower states, in the DFT code, 3 runs (144 atoms): 61 to 96 s each on one H100.", "r²SCAN relaxation and search for lower states of the perfect supercell, in the DFT code (144 atoms): 178 s on 16 vCPUs (AMD EPYC).", "r²SCAN relaxation and search for lower states, in the DFT code, 3 runs (144 atoms): 266 to 575 s each on 16 vCPUs (AMD EPYC 9755, Intel Xeon 6975P-C)."]}